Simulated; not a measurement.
{"formula": "Rb2Hg2Bi", "space_group": "Immm", "property": "orbital make-up of the electronic states", "method": {"name": "r²SCAN+rVV10, with Löwdin's projections of the states", "program": "our DFT code", "known_error": "In our tests on 61 crystals, our DFT code and VASP agreed within 0.05 eV on a centre and 1 point on a share nine times in ten, but another choice of orbitals often changes a share by 10 to 60% of itself, and typically moves a centre by 0.1 eV, or by 0.3 for an early metal's d and 0.7 for a metal's p."}, "notes": ["Our DFT code projects the states on free atoms' orbitals, made orthogonal by Löwdin's method, and our own script averages over energy, so counts and shares are approximate.", "A shell's centre is the mean energy of the middle 80% of its filled states, over all its element's atoms, and its marks are the means around their 10% and 90% points. Its count includes its share of the bonds, so a formally empty shell has one too.", "Energies are from the Fermi level, and states are counted down to −17 eV. A shell may have gaps between its marks, so its centre is a mean and needn't be a level. Weight in a distant band can pull a mark far out, and the centre too.", "Densities of states are of both spins, and are converged to about 5%, except beside narrow peaks and in dips. Those at the Fermi level are averaged over about 0.1 eV, so beside a steep edge they take in its tail.", "The empty d shell of Rb isn't projected on, though those of Ca, Sr and Ba are. So the other atoms' figures take in part of that weight, and can read up to about a fifth higher than they would beside one of those three.", "These states are calculated without spin–orbit coupling, which would split Bi 6p, Hg 5d and Rb 4p."], "caution": "Some of these results are doubtful; see the notes after them.", "structure": {"cell": {"a": 5.185, "b": 6.821, "c": 10.257}, "sites": [["Rb", "4i", 0, 0, 0.3003], ["Hg", "4g", 0, 0.271, 0], ["Bi", "2b", 0, 0.5, 0.5]], "relaxed_in": "r²SCAN+rVV10", "starting_structure": "a guess, made by putting other elements into another crystal's structure, and relaxing or resizing it with learned potentials"}, "values": {"filled_shells": {"Rb 4p": {"electrons_per_atom": 6.0, "centre_eV": -12.67, "lower_mark_eV": -12.8, "upper_mark_eV": -12.6}, "Hg 5d": {"electrons_per_atom": 10.0, "centre_eV": -7.51, "lower_mark_eV": -7.8, "upper_mark_eV": -7.2}, "Bi 6s": {"electrons_per_atom": 1.9, "centre_eV": -10.63, "lower_mark_eV": -10.9, "upper_mark_eV": -7.4}, "Bi 6p": {"electrons_per_atom": 4.4, "centre_eV": -1.72, "lower_mark_eV": -5.0, "upper_mark_eV": -0.7}}, "states_at_the_fermi_level_per_eV_per_atom": 0.3, "mean_states_per_eV_per_atom_in_ranges_from_the_fermi_level": {"−1.5 to 0 eV": 0.45, "−0.3 to 0 eV": 0.33, "0 to 0.3 eV": 0.25, "0 to 1.5 eV": 0.43}, "shares_at_the_fermi_level_percent": {"Bi 6p": 52, "Hg 5d": 1, "Bi 6s": 1, "the rest": 45}, "states_at_the_fermi_level_per_eV_per_atom_of_its_element": {"Hg 5d": 0.01, "Bi 6s": 0.015, "Bi 6p": 0.77}}, "ground_state": {"method": "r²SCAN+rVV10", "program": "our DFT code", "energy_above_hull_meV_per_atom": 3, "magnetic_order": "none"}, "notes_on_the_results": {"notes": ["Within 1.5 eV of the Fermi level the density of states, per eV and atom and averaged over about 0.1 eV, is highest (1.04) at −1.15 eV. It stays above half of that from −1.73 to −0.98 eV, which reaches beyond those 1.5 eV. Within 1.5 eV of the Fermi level it is lowest (0.12) at −0.50 eV.", "The rest of the states lies in shells that aren't named, such as most elements' outer s, or in no orbital, as between the atoms. At the Fermi level it is so large that the named shells are a poor description. Most metals' empty p shells aren't projected on, so their neighbours' counts and shares take in part of that weight.", "The remaining notes are on the crystal's structure and ground state.", "Spin–orbit coupling takes the ground state's density of states at the Fermi level from 0.30 to 0.40 per eV per atom."]}, "run_times": {"this_property": ["Our DFT code, r²SCAN+rVV10 single point with density of states (5 atoms, 8×8×8 k-mesh, 14×14×14 k-mesh for the density of states): 39 s on 16 vCPUs (Intel Xeon)."]}}